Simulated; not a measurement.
{"material": "amorphous Si₄₈La₂₇Ta₂₀Al₅ oxide", "family": "silicate, aluminate and oxynitride glasses", "design": {"Al": 5, "Mg": 0, "Sr": 0, "La": 27, "Y": 0, "Sc": 0, "Ta": 20, "Ti": 0, "nitrogen": 0}, "nominal_atomic_percent": {"Si": 16.33, "La": 9.18, "Ta": 6.8, "Al": 1.7, "O": 65.99}, "method": "One small cell of this glass, which a learned potential quenched from the melt. r²SCAN in the DFT code relaxed the atoms without spin, in a cell whose volume the potential had set, and HSE06 was run on the result. A gap lies between a cell's highest filled and lowest empty levels at Γ, so tail and defect states count. The formation energy is from the elements' crystals and O₂ and N₂ molecules, with no correction. The quench is many orders of magnitude faster than any real melt's, and the glass has no hydrogen or pores, so a deposited film may be denser or lighter. This composition may crystallise or unmix when it is really melted.", "check_against_measurements": "None of these values has been checked against measurements.", "atoms_in_the_cell": {"Al": 1, "La": 7, "O": 53, "Si": 13, "Ta": 6}, "shows_crystalline_order": false, "formation_energy_ev_per_atom": -3.15, "r2scan_gap_ev": 4.067, "hse06_gap_ev": 5.255, "relaxation": {"converged": true, "steps": 13, "energy_change_ev": -0.226, "largest_force_left_ev_per_angstrom": 0.057}, "structure_from_the_learned_potential": {"cubic_cell_side_angstrom": 10.546, "positions_angstrom": {"Al": [[7.237, 2.545, 6.577]], "La": [[5.125, 7.315, 9.411], [7.904, 1.792, 3.217], [2.915, 1.884, 1.02], [3.519, 5.282, 1.873], [10.069, 6.859, 9.424], [3.878, 9.109, 2.253], [3.906, 7.314, 6.003]], "O": [[10.393, 4.896, 6.485], [6.464, 9.92, 9.792], [5.119, 8.439, 4.208], [3.789, 2.217, 5.393], [2.089, 8.66, 5.733], [9.625, 3.534, 3.211], [3.278, 4.099, 10.312], [8.627, 1.611, 5.916], [5.264, 6.885, 1.252], [3.223, 0.689, 7.389], [4.068, 3.204, 7.858], [3.496, 8.924, 10.443], [6.869, 10.439, 3.67], [1.084, 5.187, 1.874], [9.306, 2.074, 9.183], [5.836, 1.537, 6.898], [7.491, 3.584, 7.993], [7.437, 8.654, 5.472], [1.422, 0.564, 9.955], [7.331, 8.021, 2.779], [5.998, 7.123, 7.137], [5.115, 0.438, 1.387], [2.171, 4.287, 5.49], [8.055, 8.439, 8.102], [4.027, 8.721, 7.917], [8.662, 2.642, 0.983], [2.019, 0.156, 2.508], [10.479, 0.82, 4.22], [6.53, 2.033, 10.198], [2.422, 7.194, 2.777], [7.742, 7.714, 10.481], [1.659, 4.094, 8.115], [6.659, 5.47, 3.221], [9.974, 0.447, 1.777], [0.02, 7.489, 6.824], [4.208, 0.861, 9.68], [5.871, 3.034, 2.825], [0.193, 8.891, 3.163], [2.896, 3.262, 3.051], [0.683, 2.659, 0.816], [6.93, 3.548, 5.141], [0.59, 2.314, 6.362], [10.493, 10.232, 6.53], [8.384, 6.425, 6.315], [9.192, 9.959, 9.943], [10.339, 6.478, 4.311], [3.693, 5.818, 8.315], [0.423, 7.574, 0.707], [4.516, 4.671, 4.474], [9.519, 4.675, 10.119], [9.126, 6.017, 1.841], [6.978, 5.011, 0.203], [1.344, 8.973, 8.326]], "Si": [[6.701, 8.898, 4.027], [1.054, 3.835, 6.617], [10.169, 1.117, 5.812], [7.874, 9.119, 9.617], [5.656, 0.696, 10.426], [6.042, 4.147, 3.955], [3.296, 3.506, 4.59], [4.267, 1.855, 6.94], [7.443, 7.675, 6.74], [9.93, 6.307, 5.844], [0.462, 10.472, 2.942], [3.204, 4.305, 8.678], [0.884, 8.912, 6.748]], "Ta": [[7.86, 3.438, 9.816], [10.208, 1.085, 10.463], [0.508, 7.085, 2.544], [10.061, 4.086, 1.533], [2.956, 9.972, 8.883], [7.21, 6.441, 1.656]]}}, "structure_relaxed_by_dft": {"cubic_cell_side_angstrom": 10.546, "positions_angstrom": {"Al": [[7.273, 2.56, 6.571]], "La": [[5.103, 7.334, 9.381], [7.886, 1.744, 3.194], [2.906, 1.88, 1.001], [3.491, 5.296, 1.869], [10.022, 6.819, 9.576], [3.984, 9.132, 2.248], [3.872, 7.245, 5.97]], "O": [[10.376, 4.864, 6.472], [6.418, 9.889, 9.782], [5.145, 8.317, 4.231], [3.852, 2.238, 5.378], [2.075, 8.604, 5.739], [9.582, 3.577, 3.245], [3.292, 4.119, 10.293], [8.639, 1.591, 5.896], [5.238, 6.946, 1.246], [3.245, 0.707, 7.363], [4.087, 3.234, 7.835], [3.541, 8.966, 10.402], [6.753, 10.377, 3.605], [1.074, 5.221, 1.858], [9.354, 2.11, 9.235], [5.871, 1.553, 6.91], [7.523, 3.578, 8.013], [7.471, 8.691, 5.488], [1.426, 0.588, 9.955], [7.356, 7.964, 2.836], [5.991, 7.119, 7.107], [5.101, 0.452, 1.344], [2.177, 4.269, 5.507], [8.03, 8.44, 8.115], [4.02, 8.745, 7.866], [8.645, 2.681, 1.029], [2.025, 0.144, 2.481], [10.516, 0.837, 4.211], [6.557, 2.006, 10.171], [2.435, 7.204, 2.824], [7.743, 7.731, 10.498], [1.653, 4.064, 8.116], [6.634, 5.422, 3.149], [9.945, 0.423, 1.8], [0.03, 7.461, 6.877], [4.208, 0.9, 9.63], [5.871, 2.988, 2.826], [0.212, 8.893, 3.2], [2.88, 3.289, 3.052], [0.664, 2.647, 0.863], [6.925, 3.556, 5.138], [0.603, 2.283, 6.371], [10.481, 10.198, 6.488], [8.378, 6.427, 6.319], [9.146, 10.003, 9.955], [10.369, 6.486, 4.343], [3.638, 5.837, 8.28], [0.472, 7.666, 0.768], [4.512, 4.688, 4.446], [9.49, 4.658, 10.107], [9.124, 6.02, 1.8], [6.975, 5.001, 0.22], [1.354, 9.031, 8.313]], "Si": [[6.701, 8.861, 4.06], [1.046, 3.814, 6.622], [10.178, 1.096, 5.797], [7.856, 9.131, 9.623], [5.639, 0.7, 10.381], [6.031, 4.119, 3.934], [3.302, 3.509, 4.588], [4.301, 1.877, 6.935], [7.44, 7.685, 6.743], [9.932, 6.302, 5.87], [0.47, 10.473, 2.935], [3.199, 4.313, 8.66], [0.877, 8.891, 6.751]], "Ta": [[7.859, 3.456, 9.837], [10.23, 1.1, 10.495], [0.531, 7.101, 2.571], [10.028, 4.078, 1.585], [2.983, 9.981, 8.831], [7.197, 6.454, 1.662]]}}, "run_times": ["a learned potential's quench at 7 K/ps in LAMMPS, 4 melts to a run, 4 runs (397 atoms): 3,616 to 3,675 s each on 4 vCPUs (AMD EPYC).", "a learned potential's quench of 6 small cells in LAMMPS (80 atoms): 272 s on 4 vCPUs (AMD EPYC).", "r²SCAN relaxation, 6 runs (79 to 80 atoms): 74 to 108 s each on 16 vCPUs (AMD EPYC).", "r²SCAN single point, 6 runs (79 to 80 atoms): 10 to 20 s each on 16 vCPUs (AMD EPYC, Intel Xeon).", "HSE06 single point, 6 runs (79 to 80 atoms): 22 to 63 s each on 16 vCPUs (AMD EPYC, Intel Xeon)."]}